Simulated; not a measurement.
{"formula": "RbAuPaTe3", "space_group": "Cmcm", "property": "magnetic ordering temperature, exchange couplings and magnons", "method": {"name": "r²SCAN+rVV10 fit to collinear orders' energies, with a classical Monte Carlo", "program": "The DFT code and UppASD 6.0.2", "known_error": "Our tests had too few crystals with such spins to give its error."}, "notes": ["The couplings are from the energies of collinear orders, with the relaxed crystal held. 12 runs were made, in cells of up to 24 atoms. The k-meshes have 24 to 81 points.", "The Curie–Weiss temperature is much rougher than an ordering temperature, and can have the wrong sign where couplings compete.", "With the same couplings, quantum spins S would have mean-field and Curie–Weiss temperatures (S + 1)/S times as large as these classical ones.", "The remaining notes are on the crystal's structure and ground state.", "Few compounds of Pa have been made, so a missing competing phase is likelier than usual.", "A partly filled 5f shell has several states in r²SCAN, and a calculation can end in one that is up to 0.1 eV per atom above the lowest, with another gap and another ranking of the magnetic orders.", "With moments on an open 5f shell, the gap in r²SCAN+rVV10 was typically one to two thirds of HSE06's in our tests, both without spin–orbit coupling, which may narrow them.", "With spin–orbit coupling a gap in r²SCAN+rVV10 is usually too narrow, so it needn't be nearer the real one than the gap without.", "r²SCAN+rVV10 can choose the wrong magnetic order, or give one to a crystal that really has none."], "caution": "Some of these results are doubtful; see the notes after them.", "values": {"neel_temperature_K": null}, "structure": {"cell": {"a": 4.435, "b": 15.92, "c": 11.471}, "sites": [["Rb", "4c", 0, 0.2469, 0.25], ["Au", "4c", 0, 0.5367, 0.25], ["Pa", "4a", 0, 0, 0], ["Te", "4c", 0, 0.9285, 0.25], ["Te", "8f", 0, 0.3676, 0.5501]], "relaxed_in": "r²SCAN+rVV10", "starting_structure": "a guess, made by putting other elements into another crystal's structure, and relaxing or resizing it with learned potentials"}, "ground_state": {"method": "r²SCAN+rVV10", "program": "dft", "energy_above_hull_meV_per_atom": 0, "magnetic_order": "antiferromagnetic"}, "notes_on_the_results": {"notes": ["Because of the f moments of Pa, none of the figures below is given as a value.", "They are fitted to E = −Σ J e·e over pairs of unit vectors, so a positive J favours parallel spins. There are 4 couplings, out to 8.3 Å, which take in those of longer bonds. Of the couplings, 2 are too small to tell from none, and taken as none. The model lacks a coupling between spins two steps apart along a row of neighbours, at 8.9 Å, which no order in a merely doubled cell can show. The fit misses the energies by 1.0 meV per spin, where those energies span 81 meV per spin. So large a misfit could hide weak couplings that matter, so the results are rough. The spins are Pa 1.0 μB, by the orders' net moments. Spin–orbit coupling is left out, and the functional describes the f moments of Pa badly, so what follows may be far from the truth.", "The chief couplings in meV, each with the first atom's number of such neighbours and how their spins lie: Pa–Pa −38.3 (2 at 4.43 Å, opposed), +1.1 (4 at 7.25 Å, parallel).", "All of one atom's couplings add up to: Pa +81.1 meV. In such a sum each counts as positive where it favours this order. In the model, parallel spins lie 77 meV per spin above this order, with the structure held.", "In the model this order is stable against every small turn, so no spiral, canting or other order lies lower. But the coupling that the model lacks, two steps along a row, can turn such an order into a spiral, and usually lowers the ordering temperature. So a spiral isn't ruled out for the crystal.", "In a classical Monte Carlo (UppASD) it orders at 69 K, against 314 K in mean field. In one direction its order has next to no stiffness, since its layers or chains are hardly coupled or since couplings cancel, and a lone layer or chain of such spins never quite orders. So the Monte Carlo's figure is only an estimate: the temperature at which the order spreads across the finite sample that was simulated, or across one of its layers. Whether and where the real crystal orders would depend on its anisotropy and on quantum fluctuations, which are left out. The Curie–Weiss temperature is −279 K for these classical spins.", "Magnons, by UppASD's linear spin-wave theory without anisotropy: their band is 162 meV wide, and long waves travel at 110 km/s in the fastest direction. The long waves' speed in the slowest direction couldn't be settled.", "The remaining notes are on the crystal's structure and ground state.", "The ground state's moments on protactinium are the spins alone, without the orbital moments that spin–orbit coupling brings. The real moments on protactinium, and their order, may be quite different, or they may vanish.", "The ground state's band edges weren't searched for again with spin–orbit coupling, so its gap with that may be too wide."]}, "run_times": {"this_property": ["r²SCAN+rVV10 single point, 12 runs (spin-polarised): from 9 s (12 atoms, 81 k-points) to 82 s (24 atoms, 24 k-points) on 16 vCPUs, summing to 9.8 min.", "UppASD, classical Heisenberg Monte Carlo temperature scan with the model's ground state and spin waves (4 spins and 12 couplings per cell, supercells of some thousands of spins): 33 s on 16 vCPUs (AMD EPYC).", "Together these used 2.8 vCPU-hours."]}}